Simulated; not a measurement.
{"series": "Whole layers of Zn", "what_changes": "the substrate", "about": "These values are gathered from the members' own records, and the series may have further members that aren't given here. A pair of members is compared in the methods that have both. The methods disagree on it if two put it in opposite orders, each by more than any stated margin, and it's otherwise too close to tell if one is within that margin. Signs are counted likewise. A percentage is null where the mean size is within the margin. Agreement between methods doesn't show that they're right.", "quantities": [{"quantity": "layer 1's energy per atom over the bulk metal, in eV", "methods_and_checks": ["Slab DFT in our DFT code, on pseudomorphic layers in the face's smallest cell, whose stacking r²SCAN+rVV10 chose and each method relaxed (VASP's values are single points). A negative first layer wets. This method missed our own mark against measurements. In r²SCAN+rVV10 the first layer's sign gave the observed growth in 29 of 35 pairs, and wrongly said 'wets' in 1 and 'does not wet' in 5, while guessing that metals alone are wetted gets 29. Most of the latter misses are cobalt's. Real growth needn't be in equilibrium, and no nitride or carbide was among those pairs. On twelve of their own faces, metals' layers, which should be zero, were within 0.04 eV of it (about 1% of their cohesive energies). The smallest cell can hold a layer that isn't stable. "], "members": [{"member": "Ag(100)", "r²SCAN+rVV10": 0.04, "PBEsol": 0.0, "rev-vdW-DF2": -0.03, "RPBE": 0.05}, {"member": "Ag(110)", "note": "Its own record lists doubts.", "r²SCAN+rVV10": -0.14, "PBEsol": -0.2, "rev-vdW-DF2": -0.2, "RPBE": -0.09}, {"member": "Ag(111)", "r²SCAN+rVV10": 0.02, "PBEsol": -0.01, "rev-vdW-DF2": -0.04, "RPBE": 0.03}, {"member": "Al(100)", "r²SCAN+rVV10": 0.06, "PBEsol": 0.02, "rev-vdW-DF2": 0.0, "RPBE": -0.08}, {"member": "Al(110)", "note": "Its own record lists doubts.", "r²SCAN+rVV10": -0.08, "PBEsol": -0.11, "rev-vdW-DF2": -0.1, "RPBE": -0.18}, {"member": "Al(111)", "r²SCAN+rVV10": 0.0, "PBEsol": -0.01, "rev-vdW-DF2": -0.03, "RPBE": -0.1}, {"member": "Au(100)", "r²SCAN+rVV10": -0.14, "PBEsol": -0.16, "rev-vdW-DF2": -0.17, "RPBE": -0.09}, {"member": "Au(110)", "note": "A stack of 1 under which the substrate had torn or sheared, by over 0.8 Å, was 0.11 eV lower in r²SCAN+rVV10, and was set aside. Its own record lists doubts.", "r²SCAN+rVV10": -0.56, "PBEsol": -0.55, "rev-vdW-DF2": -0.55}, {"member": "Au(111)", "r²SCAN+rVV10": -0.08, "PBEsol": -0.08, "rev-vdW-DF2": -0.12, "RPBE": -0.05}, {"member": "Cu(100)", "r²SCAN+rVV10": -0.37, "PBEsol": -0.36, "rev-vdW-DF2": -0.33, "RPBE": -0.28}, {"member": "Cu(110)", "r²SCAN+rVV10": -0.53, "PBEsol": -0.52, "rev-vdW-DF2": -0.49, "RPBE": -0.43}, {"member": "Cu(111)", "r²SCAN+rVV10": -0.38, "PBEsol": -0.36, "rev-vdW-DF2": -0.32, "RPBE": -0.29}, {"member": "Fe(100)", "note": "Its own record lists doubts.", "r²SCAN+rVV10": -0.55, "PBEsol": -0.89, "rev-vdW-DF2": -0.82, "RPBE": -0.63}, {"member": "Hf(0001)", "note": "Its own record lists doubts.", "r²SCAN+rVV10": -0.24, "PBEsol": -0.22, "rev-vdW-DF2": -0.31, "RPBE": -0.35}, {"member": "Ir(100)", "r²SCAN+rVV10": -1.18, "PBEsol": -1.1, "rev-vdW-DF2": -1.08, "RPBE": -0.99}, {"member": "Ir(110)", "r²SCAN+rVV10": -1.57, "PBEsol": -1.5, "rev-vdW-DF2": -1.46, "RPBE": -1.34}, {"member": "Ir(111)", "r²SCAN+rVV10": -0.89, "PBEsol": -0.82, "rev-vdW-DF2": -0.82, "RPBE": -0.74}, {"member": "Mg(0001)", "r²SCAN+rVV10": 0.45, "PBEsol": 0.38, "rev-vdW-DF2": 0.25, "RPBE": 0.16}, {"member": "Mo(100)", "note": "Its own record lists doubts.", "r²SCAN+rVV10": -1.23, "PBEsol": -1.19, "rev-vdW-DF2": -1.2, "RPBE": -1.14}, {"member": "Mo(110)", "r²SCAN+rVV10": -0.75, "PBEsol": -0.71, "rev-vdW-DF2": -0.72, "RPBE": -0.68}, {"member": "Nb(100)", "r²SCAN+rVV10": -0.73, "PBEsol": -0.76, "rev-vdW-DF2": -0.8, "RPBE": -0.75}, {"member": "Nb(110)", "r²SCAN+rVV10": -0.48, "PBEsol": -0.47, "rev-vdW-DF2": -0.52, "RPBE": -0.51}, {"member": "Os(0001)", "r²SCAN+rVV10": -0.85, "PBEsol": -0.81, "rev-vdW-DF2": -0.8, "RPBE": -0.73}, {"member": "Pd(100)", "note": "Its own record lists doubts.", "r²SCAN+rVV10": -1.06, "PBEsol": -1.07, "rev-vdW-DF2": -1.06, "RPBE": -0.94}, {"member": "Pd(110)", "note": "Its own record lists doubts.", "r²SCAN+rVV10": -1.49, "PBEsol": -1.5, "rev-vdW-DF2": -1.49, "RPBE": -1.32}, {"member": "Pd(111)", "note": "Its own record lists doubts.", "r²SCAN+rVV10": -0.76, "PBEsol": -0.77, "rev-vdW-DF2": -0.76, "RPBE": -0.65}, {"member": "Rh(100)", "r²SCAN+rVV10": -1.13, "PBEsol": -1.09, "rev-vdW-DF2": -1.07, "RPBE": -0.97}, {"member": "Rh(110)", "note": "Its own record lists doubts.", "r²SCAN+rVV10": -1.4, "PBEsol": -1.39, "rev-vdW-DF2": -1.37, "RPBE": -1.24}, {"member": "Rh(111)", "note": "Its own record lists doubts.", "r²SCAN+rVV10": -0.89, "PBEsol": -0.85, "rev-vdW-DF2": -0.84, "RPBE": -0.75}, {"member": "Ru(0001)", "r²SCAN+rVV10": -0.83, "PBEsol": -0.8, "rev-vdW-DF2": -0.8, "RPBE": -0.72}, {"member": "Ta(100)", "r²SCAN+rVV10": -0.75, "PBEsol": -0.74, "rev-vdW-DF2": -0.75, "RPBE": -0.73}, {"member": "Ta(110)", "r²SCAN+rVV10": -0.55, "PBEsol": -0.51, "rev-vdW-DF2": -0.53, "RPBE": -0.54}, {"member": "TiN(111), with a full layer of O in the places of the next N", "r²SCAN+rVV10": 0.38, "PBEsol": 0.45, "rev-vdW-DF2": 0.24, "RPBE": 0.29}, {"member": "V(100)", "note": "Its own record lists doubts.", "r²SCAN+rVV10": -0.7, "PBEsol": -0.68, "rev-vdW-DF2": -0.71, "RPBE": -0.67}, {"member": "V(110)", "note": "Its own record lists doubts.", "r²SCAN+rVV10": -0.67, "PBEsol": -0.62, "rev-vdW-DF2": -0.61, "RPBE": -0.6}, {"member": "W(100)", "note": "Its own record lists doubts.", "r²SCAN+rVV10": -1.45, "PBEsol": -1.35, "rev-vdW-DF2": -1.31, "RPBE": -1.3}, {"member": "W(110)", "r²SCAN+rVV10": -0.82, "PBEsol": -0.76, "rev-vdW-DF2": -0.76, "RPBE": -0.74}, {"member": "Zr(0001)", "note": "Its own record lists doubts.", "r²SCAN+rVV10": -0.19, "PBEsol": -0.21, "rev-vdW-DF2": -0.32, "RPBE": -0.35}, {"member": "bare MgO(100)", "r²SCAN+rVV10": 0.8, "PBEsol": 0.78, "rev-vdW-DF2": 0.59}, {"member": "bare TaC(100)", "note": "Its own record lists doubts.", "r²SCAN+rVV10": 0.48, "PBEsol": 0.43, "rev-vdW-DF2": 0.31, "RPBE": 0.36}, {"member": "bare TiC(100)", "r²SCAN+rVV10": 0.13, "PBEsol": 0.09, "rev-vdW-DF2": 0.01, "RPBE": 0.08}, {"member": "bare TiN(100)", "note": "Its own record lists doubts.", "r²SCAN+rVV10": 0.53, "PBEsol": 0.54, "rev-vdW-DF2": 0.38, "RPBE": 0.44}, {"member": "bare TiN(111), ending in Ti", "note": "Its own record lists doubts.", "r²SCAN+rVV10": -0.68, "PBEsol": -0.7, "rev-vdW-DF2": -0.78, "RPBE": -0.74}, {"member": "bare ZrN(100)", "note": "Its own record lists doubts.", "r²SCAN+rVV10": 0.44, "PBEsol": 0.52, "rev-vdW-DF2": 0.34, "RPBE": 0.38}, {"member": "monolayer MoS₂", "r²SCAN+rVV10": 0.92, "PBEsol": 0.87, "rev-vdW-DF2": 0.63}, {"member": "monolayer WSe₂", "r²SCAN+rVV10": 1.08, "PBEsol": 0.99, "rev-vdW-DF2": 0.7}, {"member": "monolayer WS₂", "note": "Its own record lists doubts.", "r²SCAN+rVV10": 0.98, "PBEsol": 0.94, "rev-vdW-DF2": 0.66}], "agreement": {"margin": 0.04, "PBEsol against r²SCAN+rVV10": {"on_each_member's_sign": {"agree": 43, "disagree": 0, "too_close_to_tell": 4}, "on_each_pair's_order": {"agree": 1012, "disagree": 12, "too_close_to_tell": 57}, "mean_difference": -0.00106, "mean_absolute_difference_as_percent_of_the_mean_size": 6.6, "mean_absolute_difference_in_changes_between_members_as_percent_of_their_mean_size": 8.1}, "rev-vdW-DF2 against r²SCAN+rVV10": {"on_each_member's_sign": {"agree": 42, "disagree": 0, "too_close_to_tell": 5}, "on_each_pair's_order": {"agree": 991, "disagree": 8, "too_close_to_tell": 82}, "mean_difference": -0.0457, "mean_absolute_difference_as_percent_of_the_mean_size": 13.6, "mean_absolute_difference_in_changes_between_members_as_percent_of_their_mean_size": 16.3}, "RPBE against r²SCAN+rVV10": {"on_each_member's_sign": {"agree": 38, "disagree": 1, "too_close_to_tell": 3}, "on_each_pair's_order": {"agree": 777, "disagree": 11, "too_close_to_tell": 73}, "mean_difference": 0.0264, "mean_absolute_difference_as_percent_of_the_mean_size": 15.8, "mean_absolute_difference_in_changes_between_members_as_percent_of_their_mean_size": 19.5}}}, {"quantity": "layer 2's energy per atom over the bulk metal, in eV", "methods_and_checks": ["Slab DFT in our DFT code, on pseudomorphic layers in the face's smallest cell, whose stacking r²SCAN+rVV10 chose and each method relaxed (VASP's values are single points). A negative first layer wets. This method missed our own mark against measurements. In r²SCAN+rVV10 the first layer's sign gave the observed growth in 29 of 35 pairs, and wrongly said 'wets' in 1 and 'does not wet' in 5, while guessing that metals alone are wetted gets 29. Most of the latter misses are cobalt's. Real growth needn't be in equilibrium, and no nitride or carbide was among those pairs. On twelve of their own faces, metals' layers, which should be zero, were within 0.04 eV of it (about 1% of their cohesive energies). The smallest cell can hold a layer that isn't stable. "], "members": [{"member": "Ag(100)", "r²SCAN+rVV10": -0.04, "PBEsol": -0.03, "rev-vdW-DF2": -0.02, "RPBE": -0.02}, {"member": "Ag(110)", "note": "In r²SCAN+rVV10's stack of 2, the two layers differ in height by only 0.40 Å, and so are really one denser, buckled layer. The misfit strain of the open face doesn't describe it, and an energy that uses this stack includes that change of structure. Its own record lists doubts.", "r²SCAN+rVV10": 0.07, "PBEsol": 0.11, "rev-vdW-DF2": 0.1, "RPBE": 0.09}, {"member": "Ag(111)", "r²SCAN+rVV10": -0.02, "PBEsol": -0.03, "rev-vdW-DF2": -0.02, "RPBE": -0.01}, {"member": "Al(100)", "r²SCAN+rVV10": 0.06, "PBEsol": 0.06, "rev-vdW-DF2": 0.05, "RPBE": 0.05}, {"member": "Al(110)", "note": "Its own record lists doubts.", "r²SCAN+rVV10": 0.14, "PBEsol": 0.11, "rev-vdW-DF2": 0.07, "RPBE": 0.05}, {"member": "Al(111)", "r²SCAN+rVV10": 0.05, "PBEsol": 0.05, "rev-vdW-DF2": 0.03, "RPBE": 0.02}, {"member": "Au(100)", "r²SCAN+rVV10": -0.05, "PBEsol": -0.05, "rev-vdW-DF2": -0.04, "RPBE": -0.04}, {"member": "Au(110)", "note": "In r²SCAN+rVV10's stack of 2, the two layers differ in height by only 0.38 Å, and so are really one denser, buckled layer. The misfit strain of the open face doesn't describe it, and an energy that uses this stack includes that change of structure. A stack of 1 under which the substrate had torn or sheared, by over 0.8 Å, was 0.11 eV lower in r²SCAN+rVV10, and was set aside. Its own record lists doubts.", "r²SCAN+rVV10": 0.17, "PBEsol": 0.19, "rev-vdW-DF2": 0.17}, {"member": "Au(111)", "r²SCAN+rVV10": -0.03, "PBEsol": -0.03, "rev-vdW-DF2": -0.02, "RPBE": -0.03}, {"member": "Cu(100)", "r²SCAN+rVV10": 0.04, "PBEsol": 0.04, "rev-vdW-DF2": 0.04, "RPBE": 0.04}, {"member": "Cu(110)", "r²SCAN+rVV10": -0.01, "PBEsol": -0.01, "rev-vdW-DF2": -0.02, "RPBE": -0.01}, {"member": "Cu(111)", "r²SCAN+rVV10": -0.08, "PBEsol": -0.08, "rev-vdW-DF2": -0.07, "RPBE": -0.07}, {"member": "Fe(100)", "note": "Its own record lists doubts.", "r²SCAN+rVV10": 0.02, "PBEsol": 0.05, "rev-vdW-DF2": 0.03, "RPBE": 0.04}, {"member": "Hf(0001)", "note": "Its own record lists doubts.", "r²SCAN+rVV10": 0.03, "PBEsol": 0.01, "rev-vdW-DF2": -0.02, "RPBE": -0.02}, {"member": "Ir(100)", "r²SCAN+rVV10": 0.05, "PBEsol": 0.05, "rev-vdW-DF2": 0.01, "RPBE": 0.01}, {"member": "Ir(110)", "r²SCAN+rVV10": 0.08, "PBEsol": 0.09, "rev-vdW-DF2": 0.04, "RPBE": 0.08}, {"member": "Ir(111)", "r²SCAN+rVV10": -0.11, "PBEsol": -0.09, "rev-vdW-DF2": -0.09, "RPBE": -0.09}, {"member": "Mg(0001)", "r²SCAN+rVV10": 0.19, "PBEsol": 0.16, "rev-vdW-DF2": 0.12, "RPBE": 0.1}, {"member": "Mo(100)", "note": "Its own record lists doubts.", "r²SCAN+rVV10": 0.08, "PBEsol": 0.08, "rev-vdW-DF2": 0.06, "RPBE": 0.09}, {"member": "Mo(110)", "r²SCAN+rVV10": 0.01, "PBEsol": 0.0, "rev-vdW-DF2": -0.03, "RPBE": -0.03}, {"member": "Nb(100)", "r²SCAN+rVV10": -0.02, "PBEsol": -0.02, "rev-vdW-DF2": -0.04, "RPBE": -0.03}, {"member": "Nb(110)", "r²SCAN+rVV10": 0.06, "PBEsol": 0.04, "rev-vdW-DF2": 0.0, "RPBE": -0.01}, {"member": "Os(0001)", "r²SCAN+rVV10": -0.15, "PBEsol": -0.13, "rev-vdW-DF2": -0.13, "RPBE": -0.13}, {"member": "Pd(100)", "note": "Its own record lists doubts.", "r²SCAN+rVV10": 0.06, "PBEsol": 0.06, "rev-vdW-DF2": 0.03, "RPBE": 0.04}, {"member": "Pd(110)", "note": "Its own record lists doubts.", "r²SCAN+rVV10": 0.12, "PBEsol": 0.11, "rev-vdW-DF2": 0.07, "RPBE": 0.1}, {"member": "Pd(111)", "note": "Its own record lists doubts.", "r²SCAN+rVV10": -0.09, "PBEsol": -0.09, "rev-vdW-DF2": -0.09, "RPBE": -0.09}, {"member": "Rh(100)", "r²SCAN+rVV10": 0.07, "PBEsol": 0.07, "rev-vdW-DF2": 0.03, "RPBE": 0.04}, {"member": "Rh(110)", "note": "Its own record lists doubts.", "r²SCAN+rVV10": -0.02, "PBEsol": -0.01, "rev-vdW-DF2": -0.04, "RPBE": 0.0}, {"member": "Rh(111)", "note": "Its own record lists doubts.", "r²SCAN+rVV10": -0.11, "PBEsol": -0.1, "rev-vdW-DF2": -0.1, "RPBE": -0.1}, {"member": "Ru(0001)", "r²SCAN+rVV10": -0.14, "PBEsol": -0.12, "rev-vdW-DF2": -0.12, "RPBE": -0.12}, {"member": "Ta(100)", "r²SCAN+rVV10": -0.08, "PBEsol": -0.07, "rev-vdW-DF2": -0.09, "RPBE": -0.08}, {"member": "Ta(110)", "r²SCAN+rVV10": 0.04, "PBEsol": 0.03, "rev-vdW-DF2": -0.01, "RPBE": -0.01}, {"member": "TiN(111), with a full layer of O in the places of the next N", "r²SCAN+rVV10": 0.19, "PBEsol": 0.16, "rev-vdW-DF2": 0.15, "RPBE": 0.13}, {"member": "V(100)", "note": "Its own record lists doubts.", "r²SCAN+rVV10": -0.1, "PBEsol": -0.08, "rev-vdW-DF2": -0.07, "RPBE": -0.05}, {"member": "V(110)", "note": "Its own record lists doubts.", "r²SCAN+rVV10": -0.11, "PBEsol": -0.1, "rev-vdW-DF2": -0.1, "RPBE": -0.1}, {"member": "W(100)", "note": "Its own record lists doubts.", "r²SCAN+rVV10": 0.11, "PBEsol": 0.09, "rev-vdW-DF2": 0.06, "RPBE": 0.09}, {"member": "W(110)", "r²SCAN+rVV10": 0.0, "PBEsol": -0.01, "rev-vdW-DF2": -0.04, "RPBE": -0.03}, {"member": "Zr(0001)", "note": "Its own record lists doubts.", "r²SCAN+rVV10": 0.07, "PBEsol": 0.04, "rev-vdW-DF2": 0.0, "RPBE": 0.0}, {"member": "bare MgO(100)", "r²SCAN+rVV10": 0.13, "PBEsol": 0.12, "rev-vdW-DF2": 0.19}, {"member": "bare TaC(100)", "note": "Its own record lists doubts.", "r²SCAN+rVV10": -0.16, "PBEsol": -0.14, "rev-vdW-DF2": -0.08, "RPBE": -0.03}, {"member": "bare TiC(100)", "r²SCAN+rVV10": -0.1, "PBEsol": -0.09, "rev-vdW-DF2": -0.04, "RPBE": 0.0}, {"member": "bare TiN(100)", "note": "Its own record lists doubts.", "r²SCAN+rVV10": 0.05, "PBEsol": 0.06, "rev-vdW-DF2": 0.11, "RPBE": 0.12}, {"member": "bare TiN(111), ending in Ti", "note": "Its own record lists doubts.", "r²SCAN+rVV10": 0.02, "PBEsol": 0.02, "rev-vdW-DF2": -0.03, "RPBE": -0.06}, {"member": "bare ZrN(100)", "note": "Its own record lists doubts.", "r²SCAN+rVV10": 0.07, "PBEsol": 0.01, "rev-vdW-DF2": 0.09, "RPBE": 0.12}, {"member": "monolayer MoS₂", "r²SCAN+rVV10": 0.25, "PBEsol": 0.21, "rev-vdW-DF2": 0.24}, {"member": "monolayer WSe₂", "r²SCAN+rVV10": 0.4, "PBEsol": 0.37, "rev-vdW-DF2": 0.38}, {"member": "monolayer WS₂", "note": "Its own record lists doubts.", "r²SCAN+rVV10": 0.27, "PBEsol": 0.23, "rev-vdW-DF2": 0.28}], "agreement": {"margin": 0.04, "PBEsol against r²SCAN+rVV10": {"on_each_member's_sign": {"agree": 31, "disagree": 0, "too_close_to_tell": 16}, "on_each_pair's_order": {"agree": 784, "disagree": 0, "too_close_to_tell": 297}, "mean_difference": -0.00298, "mean_absolute_difference_as_percent_of_the_mean_size": 15.7, "mean_absolute_difference_in_changes_between_members_as_percent_of_their_mean_size": 17.1}, "rev-vdW-DF2 against r²SCAN+rVV10": {"on_each_member's_sign": {"agree": 25, "disagree": 0, "too_close_to_tell": 22}, "on_each_pair's_order": {"agree": 721, "disagree": 2, "too_close_to_tell": 358}, "mean_difference": -0.00936, "mean_absolute_difference_as_percent_of_the_mean_size": 32.9, "mean_absolute_difference_in_changes_between_members_as_percent_of_their_mean_size": 32.3}, "RPBE against r²SCAN+rVV10": {"on_each_member's_sign": {"agree": 20, "disagree": 0, "too_close_to_tell": 22}, "on_each_pair's_order": {"agree": 476, "disagree": 8, "too_close_to_tell": 377}, "mean_difference": -0.005, "mean_absolute_difference_as_percent_of_the_mean_size": 45.5, "mean_absolute_difference_in_changes_between_members_as_percent_of_their_mean_size": 49.7}}}, {"quantity": "the first layer buried under the substrate's top one, over lying on it, in eV per atom", "methods_and_checks": ["Slab DFT in our DFT code, on pseudomorphic layers in the face's smallest cell, whose stacking r²SCAN+rVV10 chose and each method relaxed (VASP's values are single points). A negative first layer wets. This method missed our own mark against measurements. In r²SCAN+rVV10 the first layer's sign gave the observed growth in 29 of 35 pairs, and wrongly said 'wets' in 1 and 'does not wet' in 5, while guessing that metals alone are wetted gets 29. Most of the latter misses are cobalt's. Real growth needn't be in equilibrium, and no nitride or carbide was among those pairs. On twelve of their own faces, metals' layers, which should be zero, were within 0.04 eV of it (about 1% of their cohesive energies). The smallest cell can hold a layer that isn't stable. "], "members": [{"member": "Ag(100)", "r²SCAN+rVV10": -0.15, "PBEsol": -0.18, "rev-vdW-DF2": -0.12, "RPBE": -0.18}, {"member": "Ag(110)", "note": "Its own record lists doubts.", "r²SCAN+rVV10": 0.12, "PBEsol": 0.11, "rev-vdW-DF2": 0.12, "RPBE": 0.05}, {"member": "Ag(111)", "r²SCAN+rVV10": -0.04, "PBEsol": -0.08, "rev-vdW-DF2": -0.04, "RPBE": -0.09}, {"member": "Al(100)", "r²SCAN+rVV10": 0.04, "PBEsol": 0.03, "rev-vdW-DF2": 0.05, "RPBE": 0.13}, {"member": "Al(110)", "note": "Its own record lists doubts.", "r²SCAN+rVV10": 0.15, "PBEsol": 0.16, "rev-vdW-DF2": 0.13, "RPBE": 0.22}, {"member": "Al(111)", "r²SCAN+rVV10": 0.07, "PBEsol": 0.06, "rev-vdW-DF2": 0.07, "RPBE": 0.14}, {"member": "Au(100)", "r²SCAN+rVV10": -0.5, "PBEsol": -0.49, "rev-vdW-DF2": -0.42, "RPBE": -0.49}, {"member": "Au(110)", "note": "A stack of 1 under which the substrate had torn or sheared, by over 0.8 Å, was 0.11 eV lower in r²SCAN+rVV10, and was set aside. Its own record lists doubts.", "r²SCAN+rVV10": 0.03, "PBEsol": 0.03, "rev-vdW-DF2": 0.03}, {"member": "Au(111)", "r²SCAN+rVV10": -0.28, "PBEsol": -0.3, "rev-vdW-DF2": -0.24, "RPBE": -0.31}, {"member": "Cu(100)", "r²SCAN+rVV10": 0.22, "PBEsol": 0.21, "rev-vdW-DF2": 0.21, "RPBE": 0.17}, {"member": "Cu(110)", "r²SCAN+rVV10": 0.24, "PBEsol": 0.24, "rev-vdW-DF2": 0.24, "RPBE": 0.2, "r²SCAN+rVV10 in VASP": 0.24}, {"member": "Cu(111)", "r²SCAN+rVV10": 0.32, "PBEsol": 0.3, "rev-vdW-DF2": 0.28, "RPBE": 0.25}, {"member": "Fe(100)", "note": "Its own record lists doubts.", "r²SCAN+rVV10": 0.92, "PBEsol": 1.15, "rev-vdW-DF2": 1.11, "RPBE": 0.98}, {"member": "Hf(0001)", "note": "Its own record lists doubts.", "r²SCAN+rVV10": 0.38, "PBEsol": 0.4, "rev-vdW-DF2": 0.45, "RPBE": 0.48}, {"member": "Ir(100)", "r²SCAN+rVV10": 1.06, "PBEsol": 1.11, "rev-vdW-DF2": 1.05, "RPBE": 0.96}, {"member": "Ir(110)", "r²SCAN+rVV10": 1.19, "PBEsol": 1.25, "rev-vdW-DF2": 1.17, "RPBE": 1.08}, {"member": "Ir(111)", "r²SCAN+rVV10": 0.39, "PBEsol": 0.42, "rev-vdW-DF2": 0.42, "RPBE": 0.35}, {"member": "Mg(0001)", "r²SCAN+rVV10": -0.32, "PBEsol": -0.3, "rev-vdW-DF2": -0.25, "RPBE": -0.16}, {"member": "Mo(100)", "note": "Its own record lists doubts.", "r²SCAN+rVV10": 2.03, "PBEsol": 2.03, "rev-vdW-DF2": 2.05, "RPBE": 2.06}, {"member": "Mo(110)", "r²SCAN+rVV10": 1.35, "PBEsol": 1.3, "rev-vdW-DF2": 1.3, "RPBE": 1.28}, {"member": "Nb(100)", "r²SCAN+rVV10": 1.11, "PBEsol": 1.2, "rev-vdW-DF2": 1.25, "RPBE": 1.27}, {"member": "Nb(110)", "r²SCAN+rVV10": 0.88, "PBEsol": 0.88, "rev-vdW-DF2": 0.91, "RPBE": 0.92}, {"member": "Os(0001)", "r²SCAN+rVV10": 1.29, "PBEsol": 1.29, "rev-vdW-DF2": 1.26, "RPBE": 1.2}, {"member": "Pd(100)", "note": "Its own record lists doubts.", "r²SCAN+rVV10": -0.33, "PBEsol": -0.28, "rev-vdW-DF2": -0.27, "RPBE": -0.34}, {"member": "Pd(110)", "note": "Its own record lists doubts.", "r²SCAN+rVV10": 0.15, "PBEsol": 0.18, "rev-vdW-DF2": 0.17, "RPBE": 0.05}, {"member": "Pd(111)", "note": "Its own record lists doubts.", "r²SCAN+rVV10": -0.46, "PBEsol": -0.43, "rev-vdW-DF2": -0.4, "RPBE": -0.47}, {"member": "Rh(100)", "r²SCAN+rVV10": 0.55, "PBEsol": 0.66, "rev-vdW-DF2": 0.63, "RPBE": 0.52}, {"member": "Rh(110)", "note": "Its own record lists doubts.", "r²SCAN+rVV10": 0.67, "PBEsol": 0.74, "rev-vdW-DF2": 0.71, "RPBE": 0.58}, {"member": "Rh(111)", "note": "Its own record lists doubts.", "r²SCAN+rVV10": 0.22, "PBEsol": 0.27, "rev-vdW-DF2": 0.27, "RPBE": 0.18}, {"member": "Ru(0001)", "r²SCAN+rVV10": 0.92, "PBEsol": 1.01, "rev-vdW-DF2": 1.0, "RPBE": 0.9}, {"member": "Ta(100)", "r²SCAN+rVV10": 1.51, "PBEsol": 1.5, "rev-vdW-DF2": 1.52, "RPBE": 1.58}, {"member": "Ta(110)", "r²SCAN+rVV10": 1.13, "PBEsol": 1.1, "rev-vdW-DF2": 1.12, "RPBE": 1.12}, {"member": "V(100)", "note": "Its own record lists doubts.", "r²SCAN+rVV10": 0.81, "PBEsol": 1.29, "rev-vdW-DF2": 1.3, "RPBE": 1.15}, {"member": "V(110)", "note": "Its own record lists doubts.", "r²SCAN+rVV10": 0.87, "PBEsol": 0.96, "rev-vdW-DF2": 0.96, "RPBE": 0.93}, {"member": "W(100)", "note": "Its own record lists doubts.", "r²SCAN+rVV10": 2.48, "PBEsol": 2.4, "rev-vdW-DF2": 2.39, "RPBE": 2.45}, {"member": "W(110)", "r²SCAN+rVV10": 1.7, "PBEsol": 1.6, "rev-vdW-DF2": 1.59, "RPBE": 1.6}, {"member": "Zr(0001)", "note": "Its own record lists doubts.", "r²SCAN+rVV10": 0.19, "PBEsol": 0.27, "rev-vdW-DF2": 0.34, "RPBE": 0.36}], "agreement": {"margin": 0.04, "PBEsol against r²SCAN+rVV10": {"on_each_member's_sign": {"agree": 34, "disagree": 0, "too_close_to_tell": 3}, "on_each_pair's_order": {"agree": 624, "disagree": 8, "too_close_to_tell": 34}, "mean_difference": 0.0319, "mean_absolute_difference_as_percent_of_the_mean_size": 8.1, "mean_absolute_difference_in_changes_between_members_as_percent_of_their_mean_size": 10.6}, "rev-vdW-DF2 against r²SCAN+rVV10": {"on_each_member's_sign": {"agree": 34, "disagree": 0, "too_close_to_tell": 3}, "on_each_pair's_order": {"agree": 622, "disagree": 12, "too_close_to_tell": 32}, "mean_difference": 0.0392, "mean_absolute_difference_as_percent_of_the_mean_size": 8.9, "mean_absolute_difference_in_changes_between_members_as_percent_of_their_mean_size": 11.1}, "RPBE against r²SCAN+rVV10": {"on_each_member's_sign": {"agree": 34, "disagree": 0, "too_close_to_tell": 2}, "on_each_pair's_order": {"agree": 577, "disagree": 15, "too_close_to_tell": 38}, "mean_difference": 0.00667, "mean_absolute_difference_as_percent_of_the_mean_size": 10.5, "mean_absolute_difference_in_changes_between_members_as_percent_of_their_mean_size": 12.7}}}]}